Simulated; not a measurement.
{"formula": "SrCa2Si3O9", "space_group": "P-1", "property": "Bader charges", "method": {"name": "r²SCAN, with Bader's analysis of the density", "program": "our DFT code", "known_error": "In our tests on over 100 crystals, our DFT code's and VASP's mean charges of an element differed by 0.01 e in the median, and by about 0.3 e at most, in perchlorates, where our DFT code's match a calculation with all the electrons."}, "notes": ["Sites are numbered by element in the order of the structure's list, and are given only where an element's atoms differ by 0.05 e or more.", "A Bader charge is not an oxidation state: in a salt it's usually smaller, and in an alloy it also counts how the atoms share the space.", "Our own script averages the atoms' charges, and gives any maximum of the density on a bond between two like atoms of a non-metal or metalloid to those atoms.", "The remaining notes are on the crystal's structure and ground state.", "The gap in r²SCAN is typically 20 to 30% too narrow, by our tests."], "values": {"mean_charges_e": {"Sr": 1.68, "Ca": 1.65, "Si": 3.3, "O": -1.65}, "charges_of_unlike_sites_e": {"O1": -1.7, "O2": -1.71, "O3": -1.63, "O4": -1.63, "O5": -1.63, "O6": -1.7, "O7": -1.63, "O8": -1.63, "O9": -1.63}, "mean_basin_volumes_Å3": {"Sr": 17.6, "Ca": 11.8, "Si": 2.8, "O": 15.8}}, "structure": {"cell": {"a": 6.666, "b": 6.673, "c": 9.422, "alpha": 83.03, "beta": 70.14, "gamma": 77.1}, "sites": [["Sr", "2i", 0.1993, 0.0722, 0.1471], ["Ca", "2i", 0.2593, 0.7313, 0.5048], ["Ca", "2i", 0.4387, 0.5647, 0.8302], ["Si", "2i", 0.0159, 0.5566, 0.1963], ["Si", "2i", 0.2185, 0.2298, 0.5177], ["Si", "2i", 0.3457, 0.0959, 0.786], ["O", "2i", 0.007, 0.6428, 0.3583], ["O", "2i", 0.103, 0.2322, 0.8823], ["O", "2i", 0.1262, 0.6205, 0.7648], ["O", "2i", 0.142, 0.1235, 0.4086], ["O", "2i", 0.2592, 0.4767, 0.0918], ["O", "2i", 0.3049, 0.0412, 0.6322], ["O", "2i", 0.3952, 0.8999, 0.8927], ["O", "2i", 0.3944, 0.3729, 0.4435], ["O", "2i", 0.4697, 0.7695, 0.2521]], "relaxed_in": "r²SCAN", "starting_structure": "a guess, made by putting other elements into another crystal's structure, and relaxing or resizing it with learned potentials"}, "ground_state": {"method": "r²SCAN", "program": "our DFT code", "energy_above_hull_meV_per_atom": 2, "magnetic_order": "none"}, "run_times": {"this_property": ["Our DFT code, r²SCAN single point with Bader charges (30 atoms, 120 k-points): 22 s on 16 vCPUs (AMD EPYC)."]}}